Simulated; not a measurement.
{"formula": "RaMgS2", "space_group": "Pmmn", "property": "effective masses", "method": {"name": "r²SCAN+rVV10 without spin–orbit coupling or phonons, as the bare bands' conductivity masses, averaged over each edge's carriers at 300 K", "program": "The DFT code and BoltzTraP2 26.3.1", "known_error": "In our tests against HSE06 with spin–orbit coupling, r²SCAN's mean masses were 8% off for the electrons of 12 semiconductors and 13% off for the holes of nine, which were mostly too light."}, "notes": ["A carrier's mass is the harmonic mean over directions.", "The distance to the next band is the least at one k-point, among the states within 0.1 eV of the edge.", "Spin–orbit coupling on its heavy atoms can change the masses markedly.", "The remaining notes are on the crystal's structure and ground state.", "Nearly all the compounds of Ra from which the hull is built are copies of like elements' compounds, so a missing competing phase is likelier than usual.", "The gap in r²SCAN+rVV10 is typically 20 to 30% too narrow, by our tests."], "values": {"electron_mass_mₑ": 0.47, "electron_masses_by_direction_mₑ": {"along a": 0.33, "along b": 0.47, "along c": 0.8}, "electron_density_of_states_mass_mₑ": 0.5, "effective_density_of_conduction_states_at_300_K_per_cm3": 8.9e+18, "conduction_bottom_at": "Γ", "distance_to_the_next_conduction_band_eV": 0.64, "hole_mass_mₑ": 0.92, "hole_masses_by_direction_mₑ": {"along b": 0.6, "along a": 1.1, "along c": 1.5}, "hole_density_of_states_mass_mₑ": 1.3, "effective_density_of_valence_states_at_300_K_per_cm3": 3.6e+19, "valence_top_at": "Γ", "distance_to_the_next_valence_band_eV": 0.0}, "structure": {"origin_choice": 2, "cell": {"a": 4.374, "b": 5.07, "c": 9.525}, "sites": [["Ra", "2a", 0.25, 0.25, 0.18], ["Mg", "2a", 0.25, 0.25, 0.5864], ["S", "2a", 0.25, 0.25, 0.8445], ["S", "2b", 0.25, 0.75, 0.5487]], "relaxed_in": "r²SCAN+rVV10", "starting_structure": "a guess, made by putting other elements into another crystal's structure, with its cell estimated from like compounds, by learned potentials and a fit to DFT's volumes"}, "ground_state": {"method": "r²SCAN+rVV10", "program": "dft", "energy_above_hull_meV_per_atom": 3, "magnetic_order": "none"}, "run_times": {"this_property": ["r²SCAN+rVV10 single point with band energies (8 atoms, 48 k-points, bands at 56 k-points): 17 s on 4 vCPUs (Intel Xeon).", "r²SCAN+rVV10 single point with band energies, 5 runs (8 atoms, 48 k-points): from 11 s (bands at 256 k-points) to 23 s (bands at 320 k-points) on 16 vCPUs (Intel Xeon), summing to 82 s.", "BoltzTraP2, band interpolation and Boltzmann transport (8 atoms, 5 bands, 680 irreducible k-points): 22 s on 4 vCPUs (Intel Xeon).", "Together these used 24 vCPU-minutes."]}}